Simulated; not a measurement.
{"property": "segregation of a dopant, solute or vacancy to a planar fault", "host": "TiSi2", "host_structure": "C54", "fault": "stacking fault on (0 0 1), with a shift of 1/4[1 1 0]", "guest": "Al on a site of Ti", "series": ["Guests on sites of Ti at the stacking fault on (0 0 1), with a shift of 1/4[1 1 0] in C54 TiSi2"], "definition": "A segregation energy is that of the cell with the guest at a site, less that with it at the reference, 11.8 Å from the fault's middle. A negative one means that the fault binds the guest.", "method": "r²SCAN, with plane waves and PAW, in a fixed periodic cell of 108 sites, in which the faults lie 26 Å apart and the guest 8.2 Å from its images. The learned potential PET-MAD, which knows no charge, relaxed 15 starts, with the guest or its neighbours pushed off each site. r²SCAN relaxed every atom, from each ideal site, keeping each start's symmetry. The plane waves faded out smoothly about a cutoff of 360 eV, with Gaussian smearing of 0.2 eV, and energies are taken to zero width. It was relaxed on 3×3×1 k-points, and its energy is on 9×9×2. The DFT code's search for lower electronic states ran on each final structure, on the coarser mesh, and included magnetic ones. PBEsol and RPBE repeated the main sites as single points on r²SCAN's structures, at 330 and 330 eV. The structures were scaled by 0.996 for PBEsol and 1.011 for RPBE, which brings the pure host to that functional's own volume. There is no spin–orbit coupling, and no vibration or temperature. Neighbours are listed out to 3.07 Å, or to 1.22 times the nearest one's distance if that is more.", "known_errors": "These segregation energies haven't been checked against measurements. Wider or longer cells, or denser k-meshes, moved the energies of ten substitutional solutes in nonmagnetic elemental metals by 0.005 eV (5%) on average, and at most by 0.02. Larger cells weren't tried in compounds. A search with three times the starts and no symmetry changed one of 13 cases drawn at random, none of them an interstitial, by over 0.01 eV. That was Ni in TiN, by 0.06, which can leave its site in several directions. A metal's expansion is an estimate, corrected by the finer mesh's stress and a guessed stiffness, and can differ by 0.05 Å from its relaxed structure's.", "segregation_energy_on_the_site_nearest_the_fault's_middle_eV": {"r2SCAN": -0.18, "PBEsol": -0.191, "RPBE": -0.175}, "agreement": "The methods agree on the sign. They span 0.016, or 9% of their mean size.", "sites": [{"height_ang": 1.09, "segregation_energy_eV": {"r2SCAN": -0.18, "PBEsol": -0.191, "RPBE": -0.175}, "r2SCAN": {"without_the_guest": {"neighbours_ang": "2 Si at 2.551, 2 Si at 2.574, 2 Si at 2.710, 2 Si at 2.740, 2 Si at 2.804", "bader_charge_e": 1.25}, "neighbours_ang": "2 Si at 2.608, 2 Si at 2.622, 2 Si at 2.789, 2 Si at 2.813, 1 Si at 2.883, 1 Si at 2.888, 2 Ti at 3.176", "move_off_the_site_ang": 0.02, "bader_charge_e": 1.81, "segregation_on_the_coarser_mesh_eV": -0.19}}, {"height_ang": 3.2, "segregation_energy_eV": {"r2SCAN": -0.148, "PBEsol": -0.149, "RPBE": -0.143}, "r2SCAN": {"without_the_guest": {"neighbours_ang": "2 Si at 2.562, 2 Si at 2.569, 2 Si at 2.720, 2 Si at 2.759, 2 Si at 2.775", "bader_charge_e": 1.25}, "neighbours_ang": "2 Si at 2.611, 2 Si at 2.622, 2 Si at 2.793, 2 Si at 2.827, 1 Si at 2.851, 1 Si at 2.858, 2 Ti at 3.156", "move_off_the_site_ang": 0.02, "bader_charge_e": 1.81, "segregation_on_the_coarser_mesh_eV": -0.151}}, {"height_ang": 5.37, "segregation_energy_eV": {"r2SCAN": -0.138}, "r2SCAN": {"without_the_guest": {"neighbours_ang": "2 Si at 2.537, 2 Si at 2.558, 2 Si at 2.727, 2 Si at 2.740, 2 Si at 2.786", "bader_charge_e": 1.25}, "neighbours_ang": "4 Si at 2.598, 2 Si at 2.800, 2 Si at 2.814, 2 Si at 2.865", "move_off_the_site_ang": 0.03, "bader_charge_e": 1.86, "segregation_on_the_coarser_mesh_eV": -0.154}}, {"height_ang": 9.62, "segregation_energy_eV": {"r2SCAN": -0.015}, "r2SCAN": {"without_the_guest": {"neighbours_ang": "4 Si at 2.545, 4 Si at 2.739, 2 Si at 2.775", "bader_charge_e": 1.25}, "neighbours_ang": "4 Si at 2.591, 4 Si at 2.805, 2 Si at 2.850", "move_off_the_site_ang": 0.0, "bader_charge_e": 1.9, "segregation_on_the_coarser_mesh_eV": -0.014}}, {"height_ang": 11.75, "role": "the reference", "stands_at_eV": 0.0, "r2SCAN": {"without_the_guest": {"neighbours_ang": "4 Si at 2.546, 4 Si at 2.738, 2 Si at 2.777", "bader_charge_e": 1.25}, "neighbours_ang": "4 Si at 2.592, 4 Si at 2.804, 2 Si at 2.849", "move_off_the_site_ang": 0.0, "bader_charge_e": 1.9}}], "relaxation_volume_at_the_reference_from_the_cell's_pressure_r2SCAN_ang3": 1.0, "clean_fault_r2SCAN": {"energy_mJ_per_m2": 186, "expansion_along_the_normal_ang": 0.08, "volume_for_each_site_ang3": 14.01}, "perfect_crystal_r2SCAN": {"space_group": "Fddd (70)", "unstrained_cell_to_which_the_indices_refer": {"a_ang": 8.228, "b_ang": 4.778, "c_ang": 8.523, "alpha": 90.0, "beta": 90.0, "gamma": 90.0}, "bulk_modulus_at_fixed_shape_and_sites_GPa": 151}, "structures_r2SCAN": {"about": "The atoms are those nearest the guest, in Å from it, with z along the fault's normal.", "cell_ang": [[7.115, 4.132, 0.0], [-7.157, 4.132, 0.0], [-1.179, -2.066, 25.653]], "at_a_height_of_1.09_ang": ["Al 0.000 0.000 0.000", "Si 1.256 -0.681 2.181", "Si -1.255 0.684 2.181", "Si -1.174 -0.771 -2.213", "Si 1.181 0.764 -2.213", "Si 2.416 -1.392 -0.028", "Si -2.417 1.391 -0.026", "Si 2.448 1.382 0.002", "Si -2.450 -1.386 0.001", "Si -0.043 2.883 -0.011", "Si 0.043 -2.888 -0.009", "Ti 1.175 2.047 2.125", "Ti -1.176 -2.049 2.124", "Ti -1.187 2.051 -2.183", "Ti 1.194 -2.062 -2.184", "Si 3.525 0.694 2.141", "Si -3.526 -0.693 2.141", "Si 1.196 3.390 -2.157", "Si 1.169 -3.435 2.146", "Si -3.598 0.726 -2.171", "Si 3.606 -0.734 -2.171", "Si -1.135 -0.671 4.295", "Si 1.139 0.669 4.296", "Si 0.030 1.375 -4.332", "Si -0.021 -1.386 -4.331", "Ti 3.577 -2.067 2.128", "Ti 3.561 2.060 -2.179"], "at_the_reference": ["Al 0.000 0.000 0.000", "Si -1.248 0.673 -2.169", "Si 0.036 1.418 2.169", "Si -0.038 -1.417 2.171", "Si 1.252 -0.669 -2.169", "Si 0.040 -2.802 -0.017", "Si -2.415 1.423 0.022", "Si 2.417 -1.421 0.022", "Si -0.038 2.805 -0.016", "Si -2.462 -1.429 0.002", "Si 2.466 1.431 0.003", "Ti -1.168 -2.044 -2.124", "Ti 1.175 2.050 -2.123", "Ti -2.358 -0.002 2.132", "Ti 2.361 0.004 2.132", "Si -3.523 -0.668 -2.129", "Si -2.327 -2.729 2.130", "Si 3.527 0.672 -2.130", "Si 2.422 -2.752 2.145", "Si -1.189 3.468 -2.144", "Si -1.147 -0.666 -4.274", "Si 1.150 0.674 -4.273", "Si 1.152 0.668 4.279", "Si -1.153 -0.671 4.281", "Ti -3.575 2.070 -2.123", "Ti 0.022 -4.130 2.131"]}, "run_times": ["r²SCAN relaxation of the perfect crystal, in the DFT code (6 atoms): 77 s on 8 vCPUs (AMD EPYC).", "a search of a boundary's structures on the learned potential PET-MAD (36 atoms): 45 s on 16 vCPUs (AMD EPYC).", "r²SCAN relaxation of a fault, with single points of it and of the perfect crystal, in the DFT code (36 atoms): 435 s on 16 vCPUs (AMD EPYC).", "a search of a guest's sites and forms on the learned potential PET-MAD (108 atoms): 30 s on 16 vCPUs (AMD EPYC).", "r²SCAN runs of the wide cell without a guest, in the DFT code, 2 runs (108 atoms): 159 to 273 s each on 16 vCPUs (AMD EPYC).", "r²SCAN relaxation and single point of a guest at one site, in the DFT code, 5 runs (108 atoms): 460 to 1,022 s each on 16 vCPUs (AMD EPYC, Intel Xeon).", "PBEsol search for the perfect crystal's volume, in the DFT code (6 atoms): 32 s on 8 vCPUs (AMD EPYC).", "PBEsol single points on r²SCAN's structures, in the DFT code, 3 runs (108 atoms): 214 to 280 s each on 16 vCPUs (AMD EPYC, Intel Xeon).", "RPBE search for the perfect crystal's volume, in the DFT code (6 atoms): 28 s on 8 vCPUs (AMD EPYC).", "RPBE single points on r²SCAN's structures, in the DFT code, 3 runs (108 atoms): 457 to 734 s each on 16 vCPUs (AMD EPYC, Intel Xeon)."]}